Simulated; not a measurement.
{"formula": "YAu2(SO4)4", "space_group": "C2/m", "property": "magnetic ordering temperature, exchange couplings and magnons", "method": {"name": "r²SCAN fit to collinear orders' energies, with a classical Monte Carlo", "program": "The DFT code and UppASD 6.0.2", "known_error": "On insulators in our tests, it came within a quarter of the measured ordering temperature for 8 of 17, and was mostly too high."}, "notes": ["These values belong to the calculated collinear order, which may well not be the real one, and another order would have others.", "The couplings are from the energies of collinear orders, with the relaxed crystal held. 10 runs were made, in cells of up to 46 atoms. The k-meshes have 30 to 36 points.", "The Curie–Weiss temperature is much rougher than an ordering temperature, and can have the wrong sign where couplings compete.", "With the same couplings, quantum spins S would have mean-field and Curie–Weiss temperatures (S + 1)/S times as large as these classical ones.", "An element's sites are numbered as they come in the structure.", "The values leave out spin–orbit coupling.", "The remaining notes are on the crystal's structure and ground state.", "r²SCAN can choose the wrong magnetic order, or give one to a crystal that really has none."], "caution": "Some of these results are doubtful; see the notes after them.", "values": {"curie_temperature_K": null}, "structure": {"cell": {"a": 8.845, "b": 8.86, "c": 8.578, "beta": 108.41}, "sites": [["Y", "2a", 0, 0, 0], ["Au", "2c", 0, 0, 0.5], ["Au", "2d", 0, 0.5, 0.5], ["S", "8j", 0.1724, 0.2509, 0.7435], ["O", "8j", 0.0238, 0.3496, 0.6801], ["O", "8j", 0.1409, 0.1581, 0.8699], ["O", "8j", 0.1873, 0.1582, 0.605], ["O", "8j", 0.1863, 0.1548, 0.1968]], "relaxed_in": "r²SCAN", "starting_structure": "a guess, made by putting other elements into another crystal's structure, and relaxing or resizing it with learned potentials"}, "ground_state": {"method": "r²SCAN", "program": "dft", "energy_above_hull_meV_per_atom": 16, "magnetic_order": "ferromagnetic", "kind_of_order_is_decided_in_this_method": false}, "notes_on_the_results": {"notes": ["The fit is too poor for any of the figures below to be given as a value. Such a misfit comes from couplings of more than two spins, from orbitals that are filled differently in different orders, or from longer couplings than could be fitted.", "They are fitted to E = −Σ J e·e over pairs of unit vectors, so a positive J favours parallel spins. There are 3 couplings, out to 8.8 Å, which take in those of longer bonds. Of the couplings, 2 are too small to tell from none, and taken as none. The fit misses the energies by 0.09 meV per spin, where those energies span 0.34 meV per spin. The spins are Au1 1.0 μB, by the orders' net moments.", "The chief couplings in meV, each with the first atom's number of such neighbours: Au1–Au1 −0.11 (2 at 8.58 Å).", "All of one atom's couplings add up to: Au1 −0.22 meV.", "Cooled in UppASD, the model ends in a spiral or canted state, 0.22 meV per spin below this order. In that state the Au1–Au1 pairs at 8.58 Å that are parallel in this order have a mean cosine of −1.00.", "In a classical Monte Carlo (UppASD) it is disordered even at a twenty-fifth of the 0.84 K of mean field, so no ordering temperature or magnons are given. Its couplings of over a twentieth of the strongest join the spins only into chains. The Curie–Weiss temperature is −0.84 K.", "The remaining notes are on the crystal's structure and ground state.", "The magnetic order is undecided, since the lowest states are too close to rank with confidence.", "The gap depends on the order: in r²SCAN and on the same k-points, another state, with opposed spins and no net moment, has a gap that is 0.08 eV wider.", "Without a U, the gap in r²SCAN of a compound with moments on an open d shell can be several times too narrow."]}, "run_times": {"this_property": ["r²SCAN single point, 10 runs (46 atoms, spin-polarised): from 20 s (36 k-points) to 37 s (30 k-points) on 16 vCPUs (AMD EPYC), summing to 4.9 min.", "UppASD, classical Heisenberg Monte Carlo temperature scan with the model's ground state (1 spin and 1 coupling per cell, supercells of some thousands of spins): 14 s on 16 vCPUs (AMD EPYC).", "Together these used 82 vCPU-minutes."]}}